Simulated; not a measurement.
{"material": "R-3m PtTe(0001) on P3₁21 Te(10-10)", "family": "metals on semiconductors and insulators", "design": {"substrate": "Te", "film": "PtTe", "fit": 1}, "method": "One abrupt interface between two stoichiometric slabs in vacuum, at 0 K, with the film strained to the substrate. Indices are on the axes of each space group's standard setting. Each crystal was relaxed beforehand in r²SCAN+rVV10 in VASP. The learned potential PET-MAD ranked its faces and endings, and with D3 chose the arrangement, and but for magnetic metals and some other magnets set the film's thinning and inner displacements and each slab's far face, which DFT holds as they are. r²SCAN+rVV10 in our DFT code (PAW, 480 eV, dipole correction) relaxed up to 6 Å on each side of the interface, and the same atoms of each slab alone, for up to three pairs of endings. The values are those of the pair with the highest work of separation less the cost of its two cuts, which is the potential's less what the bare slabs gain in DFT. Band edges are those of the unstrained bulk crystals in HSE06, plus any spin–orbit shift from r²SCAN in VASP, lined up by the atoms' potentials in each slab's middle, and followed to the interface along any field there.", "check_against_measurements": {"summary": "The barriers were compared with published measurements on 249 pairs, whatever face was measured and with a pair's two barriers related by its measured gap, and were 0.45 eV off for electrons and 0.53 for holes (root mean square), with the largest misses on wide gaps. Their differences between two substrates under one metal beat predicting none, though for electrons only narrowly without the gaps of over 5 eV, but those between two metals on one substrate didn't: they were 0.44 eV off against 0.38, though 70% of those measured at 0.2 eV or more had the right sign. The works were compared with those of 62 pairs, mostly from liquid drops on ceramics or glass and then raised by 28% (the median by which the solid metals' calculated surface energies exceed their liquids' measured surface tensions), and were 0.76 J/m² too high on average, most of all on nitrides, SiC and diamond, and their differences were worse than predicting none (1.04 against 0.54 J/m²). The dipole is unchecked. Where two metals' barriers were calculated to differ by 0.65 eV or more, the measured difference was typically a third of that, so a ranking of metals is the calculation's, and may not hold in real contacts. The 25 electron barriers that were calculated at 0.6 eV or less, with 1.5 eV or more for holes, were 0.5 eV too low on average. About a fifth of the library was added after this comparison: most of its magnets, ordered alloys and semimetals, every crystal of over 24 atoms, and those with Pr, Nd or a noble gas. Eleven electron barriers with those metals, seven of them Cr's, were then 0.77 eV off, or 0.43 without Cr on BN, which was 2.2 eV too low. Three more were stopped unfinished.", "properties": {"electron barrier": {"bar": "missed, with an error in a change of substrate of 0.63 eV, against a bar of 0.40 and 1.31 for predicting no change", "least_change_taken_as_resolved": "0.65 eV"}, "hole barrier": {"bar": "missed, with an error in a change of substrate of 0.80 eV, against a bar of 0.40 and 1.71 for predicting no change", "least_change_taken_as_resolved": "0.8 eV"}}, "failed": {"a barrier's change between two metals on one substrate": "an error of 0.44 eV, against a bar of 0.40 and 0.38 for predicting no change", "work of separation": "an error in a change of 1.04 J/m², against a bar of 0.45 and 0.54 for predicting no change"}}, "known_limit": "Against measurements of liquid metals on crystals with a gap, this method's works of separation did worse than predicting no change. They are those of ideal, clean faces, and can be many times the measured ones, above all on diamond, SiC and nitrides.", "warnings": ["Nothing tests how far the two crystals would react in time, or whether this interface could be grown. Other faces, endings or oxygen contents can give very different values."], "caution": "Some of these results are doubtful; see the notes after them.", "substrate": {"formula": "Te", "space_group": "P3_121", "lattice_lengths_A": [4.467, 4.467, 5.95], "face": "(10-10)", "cells_in_the_ending": 1, "outer_planes_before_relaxing": "Te, Te at 1.0 Å, Te at 2.1 Å", "hse06_gap_eV": 0.41, "r2scan_rvv10_gap_without_spin_orbit_coupling_eV": 0.34, "spin_orbit_coupling_included": true, "bare_ionisation_energy_eV": 4.7, "bare_electron_affinity_eV": 4.29}, "film": {"formula": "PtTe", "space_group": "R-3m", "lattice_lengths_A": [3.96, 3.96, 20.328], "face": "(0001)", "cells_in_the_ending": 1, "outer_planes_before_relaxing": "Te, Pt at 1.2 Å, Pt at 2.7 Å", "on_the_relaxed_bare_face": "each element's outermost atom lies at a depth of 0.0 Å for Te and 1.3 Å for Pt", "note": "The lattice lengths are the unstrained crystal's, and the bare levels the strained film's.", "bare_work_function_eV": 4.74}, "fit": "12 cells of PtTe(0001) on 6 of Te(10-10), with [2-1-10] along [0001], in 159.5 Å² and 204 atoms; the film is strained by +0.2% and −2.3% in the plane and +1.7% along its normal", "values": {"electron_barrier_eV": 0.43, "hole_barrier_eV": -0.01, "work_of_separation_J_per_m2": 0.31, "shortest_distance_across_A": 3.31, "interface_dipole_eV": 0.03}, "standard_errors": {"electron_barrier_eV": 0.2, "hole_barrier_eV": 0.2, "interface_dipole_eV": 0.2}, "definitions": {"electron_barrier_eV": "The substrate's conduction edge less the Fermi level.", "hole_barrier_eV": "The Fermi level less the substrate's valence edge.", "work_of_separation_J_per_m2": "The energy to part the interface into two relaxed slabs, with the film still strained.", "shortest_distance_across_A": "The shortest distance between an atom of the substrate and one of the film.", "interface_dipole_eV": "How far joining raises the film's levels against the substrate's, from where a common vacuum level puts them.", "standard_errors": "Rough allowances for tied endings, a field in a slab, charge in r²SCAN's bands or a semimetal's gap on the k-mesh. They aren't statistical, and leave out the method's own error."}, "search": ["the learned potential PET-MAD, with D3's dispersion, relaxed 32 placings, and has a work of separation of 0.34 J/m² for this one", "Te ends, before relaxing and in one cell of its face, in Te, Te at 1.0 Å, Te at 2.1 Å", "PtTe ends, before relaxing and in one cell of its face, in Te, Pt at 1.2 Å, Pt at 2.7 Å"], "other_endings": [], "bonding": "shortest distance across 3.31 Å (Te–Te, the film's atom first); contacts within 1.17 times their covalent radii and 0.7 Å of both atoms' shortest: none", "structure": {"cell_A": [[0.0, 11.901, 0.0], [-13.4, 0.0, 0.0], [0.0, 0.0, 50.4]], "symbols": "Te Te Te Te Te Te Te Te Te Te Te Te Te Te Te Te Te Te Te Te Te Te Te Te Te Te Te Te Te Te Te Te Te Te Te Te Te Te Te Te Te Te Te Te Te Te Te Te Te Te Te Te Te Te Te Te Te Te Te Te Te Te Te Te Te Te Te Te Te Te Te Te Te Te Te Te Te Te Te Te Te Te Te Te Te Te Te Te Te Te Te Te Te Te Te Te Te Te Te Te Te Te Te Te Te Te Te Te Te Pt Pt Te Te Pt Pt Te Te Pt Pt Te Te Pt Pt Te Te Pt Pt Te Te Pt Pt Te Te Pt Pt Te Te Pt Pt Te Te Pt Pt Te Te Pt Pt Te Te Pt Pt Te Te Pt Pt Te Te Pt Pt Te Te Pt Pt Te Te Pt Pt Te Te Pt Pt Te Te Pt Pt Te Te Pt Pt Te Te Pt Pt Te Te Pt Pt Te Te Pt Pt Te Te Pt Pt Te Te Pt Pt Te Te Pt Pt Te", "substrate_atoms": 108, "positions_from_the_learned_potential_A": [[-6.18, 11.79, 7.5], [-7.86, 1.9, 8.41], [-6.12, 3.88, 9.53], [-8.36, 11.89, 11.42], [-5.65, 1.98, 12.44], [-8.34, 3.97, 13.46], [-6.11, 0.0, 15.28], [-7.88, 1.98, 16.3], [-6.11, 3.97, 17.33], [-8.34, 0.0, 19.15], [-5.65, 1.98, 20.17], [-8.34, 3.97, 21.2], [-6.11, 0.0, 23.01], [-7.88, 1.98, 24.04], [-6.12, 3.97, 25.06], [-8.43, 0.09, 26.96], [-5.73, 1.99, 27.96], [-8.39, 4.12, 28.94], [-6.18, 5.84, 7.5], [-7.86, 7.85, 8.41], [-6.12, 9.83, 9.53], [-8.36, 5.94, 11.42], [-5.65, 7.93, 12.44], [-8.34, 9.92, 13.46], [-6.11, 5.95, 15.28], [-7.88, 7.93, 16.3], [-6.11, 9.92, 17.33], [-8.34, 5.95, 19.15], [-5.65, 7.93, 20.17], [-8.34, 9.92, 21.2], [-6.11, 5.95, 23.01], [-7.88, 7.93, 24.04], [-6.14, 9.94, 25.08], [-8.37, 6.08, 26.89], [-5.66, 8.03, 28.11], [-8.57, 10.0, 28.99], [-1.72, 11.79, 7.5], [-3.4, 1.9, 8.41], [-1.65, 3.88, 9.53], [-3.89, 11.89, 11.42], [-1.18, 1.98, 12.44], [-3.87, 3.97, 13.46], [-1.64, 0.0, 15.28], [-3.42, 1.98, 16.3], [-1.64, 3.97, 17.33], [-3.87, 0.0, 19.15], [-1.18, 1.98, 20.17], [-3.87, 3.97, 21.2], [-1.64, 0.0, 23.01], [-3.42, 1.98, 24.04], [-1.67, 3.98, 25.07], [-3.93, 0.09, 26.89], [-1.23, 2.04, 28.05], [-4.03, 3.98, 28.94], [-1.72, 5.84, 7.5], [-3.4, 7.85, 8.41], [-1.65, 9.83, 9.53], [-3.89, 5.94, 11.42], [-1.18, 7.93, 12.44], [-3.87, 9.92, 13.46], [-1.64, 5.95, 15.28], [-3.42, 7.93, 16.3], [-1.64, 9.92, 17.33], [-3.87, 5.95, 19.15], [-1.18, 7.93, 20.17], [-3.87, 9.92, 21.2], [-1.64, 5.95, 23.01], [-3.42, 7.93, 24.04], [-1.66, 9.93, 25.06], [-3.93, 6.06, 26.98], [-1.19, 8.0, 28.0], [-4.0, 10.12, 29.03], [-10.65, 11.79, 7.5], [-12.33, 1.9, 8.41], [-10.58, 3.88, 9.53], [-12.83, 11.89, 11.42], [-10.12, 1.98, 12.44], [-12.81, 3.97, 13.46], [-10.57, 0.0, 15.28], [-12.35, 1.98, 16.3], [-10.57, 3.97, 17.33], [-12.81, 0.0, 19.15], [-10.12, 1.98, 20.17], [-12.81, 3.97, 21.2], [-10.57, 0.0, 23.01], [-12.35, 1.98, 24.04], [-10.59, 3.99, 25.08], [-12.84, 0.11, 26.94], [-10.13, 2.09, 28.06], [-12.99, 4.14, 28.99], [-10.65, 5.84, 7.5], [-12.33, 7.85, 8.41], [-10.58, 9.83, 9.53], [-12.83, 5.94, 11.42], [-10.12, 7.93, 12.44], [-12.81, 9.92, 13.46], [-10.57, 5.95, 15.28], [-12.35, 7.93, 16.3], [-10.57, 9.92, 17.33], [-12.81, 5.95, 19.15], [-10.12, 7.93, 20.17], [-12.81, 9.92, 21.2], [-10.57, 5.95, 23.01], [-12.35, 7.93, 24.04], [-10.59, 9.93, 25.06], [-12.88, 6.03, 26.88], [-10.21, 7.95, 27.96], [-12.78, 9.96, 28.89], [-6.48, 1.2, 42.9], [-7.57, 3.18, 41.63], [-5.31, 3.18, 40.12], [-6.4, 5.17, 38.84], [-7.52, 3.19, 36.09], [-5.25, 3.2, 34.82], [-6.31, 1.19, 33.34], [-7.42, 3.16, 32.07], [-13.18, 1.2, 42.9], [-0.87, 3.18, 41.63], [-12.01, 3.18, 40.12], [-13.1, 5.17, 38.84], [-0.8, 3.17, 36.12], [-11.94, 3.17, 34.82], [-13.03, 1.18, 33.33], [-0.73, 3.16, 32.08], [-3.13, 11.11, 42.9], [-4.22, 1.2, 41.63], [-1.96, 1.2, 40.12], [-3.05, 3.18, 38.84], [-4.17, 1.2, 36.09], [-1.9, 1.2, 34.82], [-3.01, 11.13, 33.34], [-4.07, 1.2, 32.02], [-6.48, 9.13, 42.9], [-7.57, 11.11, 41.63], [-5.31, 11.11, 40.12], [-6.4, 1.2, 38.84], [-7.53, 11.1, 36.09], [-5.27, 11.1, 34.83], [-6.37, 9.11, 33.31], [-7.41, 11.13, 32.05], [-9.83, 11.11, 42.9], [-10.92, 1.2, 41.63], [-8.66, 1.2, 40.12], [-9.75, 3.18, 38.84], [-10.85, 1.19, 36.1], [-8.59, 1.2, 34.8], [-9.69, 11.12, 33.3], [-10.79, 1.18, 32.02], [-13.18, 9.13, 42.9], [-0.87, 11.11, 41.63], [-12.01, 11.11, 40.12], [-13.1, 1.2, 38.84], [-0.79, 11.13, 36.12], [-11.94, 11.11, 34.82], [-13.05, 9.14, 33.32], [-0.76, 11.13, 32.06], [-3.13, 7.15, 42.9], [-4.22, 9.13, 41.63], [-1.96, 9.13, 40.12], [-3.05, 11.12, 38.84], [-4.16, 9.13, 36.11], [-1.88, 9.16, 34.85], [-2.94, 7.15, 33.38], [-4.07, 9.1, 32.12], [-6.48, 5.16, 42.9], [-7.57, 7.15, 41.63], [-5.31, 7.15, 40.12], [-6.4, 9.13, 38.84], [-7.52, 7.14, 36.08], [-5.24, 7.15, 34.81], [-6.36, 5.18, 33.31], [-7.45, 7.15, 31.99], [-9.83, 7.15, 42.9], [-10.92, 9.13, 41.63], [-8.66, 9.13, 40.12], [-9.75, 11.12, 38.84], [-10.86, 9.12, 36.1], [-8.61, 9.12, 34.8], [-9.7, 7.14, 33.29], [-10.79, 9.14, 32.03], [-13.18, 5.16, 42.9], [-0.87, 7.15, 41.63], [-12.01, 7.15, 40.12], [-13.1, 9.13, 38.84], [-0.8, 7.15, 36.11], [-11.95, 7.15, 34.8], [-13.04, 5.16, 33.33], [-0.71, 7.14, 32.05], [-3.13, 3.18, 42.9], [-4.22, 5.16, 41.63], [-1.96, 5.16, 40.12], [-3.05, 7.15, 38.84], [-4.16, 5.17, 36.12], [-1.89, 5.15, 34.85], [-3.01, 3.18, 33.33], [-4.06, 5.21, 32.12], [-9.83, 3.18, 42.9], [-10.92, 5.16, 41.63], [-8.66, 5.16, 40.12], [-9.75, 7.15, 38.84], [-10.86, 5.17, 36.09], [-8.61, 5.16, 34.79], [-9.71, 3.17, 33.29], [-10.8, 5.16, 32.01]], "relaxed_positions_A": [[-6.18, 11.79, 7.5], [-7.86, 1.9, 8.41], [-6.12, 3.88, 9.53], [-8.36, 11.89, 11.42], [-5.65, 1.98, 12.44], [-8.34, 3.97, 13.46], [-6.11, 0.0, 15.28], [-7.88, 1.98, 16.3], [-6.11, 3.97, 17.33], [-8.34, 0.0, 19.15], [-5.65, 1.98, 20.17], [-8.34, 3.97, 21.2], [-6.11, 0.0, 23.01], [-7.88, 1.98, 24.04], [-6.12, 3.97, 25.06], [-8.42, 0.06, 26.95], [-5.74, 1.96, 27.9], [-8.37, 4.08, 28.9], [-6.18, 5.84, 7.5], [-7.86, 7.85, 8.41], [-6.12, 9.83, 9.53], [-8.36, 5.94, 11.42], [-5.65, 7.93, 12.44], [-8.34, 9.92, 13.46], [-6.11, 5.95, 15.28], [-7.88, 7.93, 16.3], [-6.11, 9.92, 17.33], [-8.34, 5.95, 19.15], [-5.65, 7.93, 20.17], [-8.34, 9.92, 21.2], [-6.11, 5.95, 23.01], [-7.88, 7.93, 24.04], [-6.13, 9.93, 25.07], [-8.36, 6.04, 26.86], [-5.67, 8.01, 28.07], [-8.54, 9.95, 28.94], [-1.72, 11.79, 7.5], [-3.4, 1.9, 8.41], [-1.65, 3.88, 9.53], [-3.89, 11.89, 11.42], [-1.18, 1.98, 12.44], [-3.87, 3.97, 13.46], [-1.64, 0.0, 15.28], [-3.42, 1.98, 16.3], [-1.64, 3.97, 17.33], [-3.87, 0.0, 19.15], [-1.18, 1.98, 20.17], [-3.87, 3.97, 21.2], [-1.64, 0.0, 23.01], [-3.42, 1.98, 24.04], [-1.66, 3.98, 25.07], [-3.92, 0.06, 26.85], [-1.24, 2.01, 28.0], [-4.03, 3.97, 28.89], [-1.72, 5.84, 7.5], [-3.4, 7.85, 8.41], [-1.65, 9.83, 9.53], [-3.89, 5.94, 11.42], [-1.18, 7.93, 12.44], [-3.87, 9.92, 13.46], [-1.64, 5.95, 15.28], [-3.42, 7.93, 16.3], [-1.64, 9.92, 17.33], [-3.87, 5.95, 19.15], [-1.18, 7.93, 20.17], [-3.87, 9.92, 21.2], [-1.64, 5.95, 23.01], [-3.42, 7.93, 24.04], [-1.65, 9.92, 25.07], [-3.92, 6.03, 26.97], [-1.19, 7.97, 27.96], [-4.0, 10.08, 28.98], [-10.65, 11.79, 7.5], [-12.33, 1.9, 8.41], [-10.58, 3.88, 9.53], [-12.83, 11.89, 11.42], [-10.12, 1.98, 12.44], [-12.81, 3.97, 13.46], [-10.57, 0.0, 15.28], [-12.35, 1.98, 16.3], [-10.57, 3.97, 17.33], [-12.81, 0.0, 19.15], [-10.12, 1.98, 20.17], [-12.81, 3.97, 21.2], [-10.57, 0.0, 23.01], [-12.35, 1.98, 24.04], [-10.59, 3.98, 25.07], [-12.84, 0.09, 26.91], [-10.13, 2.07, 28.03], [-12.98, 4.09, 28.95], [-10.65, 5.84, 7.5], [-12.33, 7.85, 8.41], [-10.58, 9.83, 9.53], [-12.83, 5.94, 11.42], [-10.12, 7.93, 12.44], [-12.81, 9.92, 13.46], [-10.57, 5.95, 15.28], [-12.35, 7.93, 16.3], [-10.57, 9.92, 17.33], [-12.81, 5.95, 19.15], [-10.12, 7.93, 20.17], [-12.81, 9.92, 21.2], [-10.57, 5.95, 23.01], [-12.35, 7.93, 24.04], [-10.59, 9.92, 25.07], [-12.86, 5.99, 26.86], [-10.2, 7.93, 27.91], [-12.79, 9.94, 28.85], [-6.48, 1.2, 42.92], [-7.56, 3.18, 41.65], [-5.31, 3.18, 40.14], [-6.4, 5.16, 38.86], [-7.52, 3.19, 36.09], [-5.26, 3.2, 34.83], [-6.31, 1.19, 33.33], [-7.42, 3.16, 32.08], [-13.18, 1.2, 42.92], [-0.86, 3.18, 41.65], [-12.01, 3.18, 40.14], [-13.1, 5.16, 38.86], [-0.8, 3.17, 36.12], [-11.94, 3.18, 34.82], [-13.02, 1.18, 33.33], [-0.73, 3.16, 32.1], [-3.13, 11.11, 42.92], [-4.21, 1.2, 41.65], [-1.96, 1.2, 40.14], [-3.05, 3.18, 38.86], [-4.17, 1.2, 36.08], [-1.89, 1.2, 34.83], [-3.01, 11.13, 33.34], [-4.06, 1.2, 32.02], [-6.48, 9.13, 42.92], [-7.56, 11.11, 41.65], [-5.31, 11.11, 40.14], [-6.4, 1.2, 38.86], [-7.54, 11.11, 36.09], [-5.27, 11.09, 34.84], [-6.37, 9.12, 33.31], [-7.41, 11.13, 32.07], [-9.83, 11.11, 42.92], [-10.91, 1.2, 41.65], [-8.66, 1.2, 40.14], [-9.75, 3.18, 38.86], [-10.85, 1.19, 36.09], [-8.59, 1.2, 34.8], [-9.69, 11.12, 33.3], [-10.79, 1.19, 32.02], [-13.18, 9.13, 42.92], [-0.86, 11.11, 41.65], [-12.01, 11.11, 40.14], [-13.1, 1.2, 38.86], [-0.8, 11.13, 36.12], [-11.94, 11.11, 34.82], [-13.05, 9.14, 33.32], [-0.76, 11.13, 32.08], [-3.13, 7.15, 42.92], [-4.21, 9.13, 41.65], [-1.96, 9.13, 40.14], [-3.05, 11.11, 38.86], [-4.17, 9.13, 36.12], [-1.89, 9.16, 34.85], [-2.94, 7.15, 33.37], [-4.07, 9.1, 32.14], [-6.48, 5.16, 42.92], [-7.56, 7.15, 41.65], [-5.31, 7.15, 40.14], [-6.4, 9.13, 38.86], [-7.52, 7.14, 36.07], [-5.24, 7.15, 34.82], [-6.36, 5.18, 33.3], [-7.44, 7.15, 31.99], [-9.83, 7.15, 42.92], [-10.91, 9.13, 41.65], [-8.66, 9.13, 40.14], [-9.75, 11.11, 38.86], [-10.86, 9.13, 36.1], [-8.61, 9.13, 34.8], [-9.69, 7.14, 33.29], [-10.79, 9.13, 32.05], [-13.18, 5.16, 42.92], [-0.86, 7.15, 41.65], [-12.01, 7.15, 40.14], [-13.1, 9.13, 38.86], [-0.8, 7.15, 36.1], [-11.94, 7.15, 34.81], [-13.04, 5.16, 33.33], [-0.7, 7.14, 32.05], [-3.13, 3.18, 42.92], [-4.21, 5.16, 41.65], [-1.96, 5.16, 40.14], [-3.05, 7.15, 38.86], [-4.16, 5.17, 36.12], [-1.89, 5.14, 34.85], [-3.0, 3.17, 33.33], [-4.06, 5.2, 32.13], [-9.83, 3.18, 42.92], [-10.91, 5.16, 41.65], [-8.66, 5.16, 40.14], [-9.75, 7.15, 38.86], [-10.87, 5.17, 36.08], [-8.61, 5.16, 34.8], [-9.71, 3.18, 33.29], [-10.8, 5.16, 32.02]], "largest_force_eV_per_A": 0.032}, "notes_on_the_results": {"warnings": ["The Fermi level has reached r²SCAN's own valence band, whose carriers hold it back, so the barriers are less sure. The edges are read just behind the relaxed atoms.", "A negative barrier's size isn't reliable, since the edges were corrected after the charge had settled, and the k-mesh misses the band's extremum. It means that there is little or no barrier, and that the other is about the gap."]}, "run_times": ["structure search with the learned potential PET-MAD and D3 (204 atoms): 233 s on 16 vCPUs (AMD EPYC).", "r²SCAN+rVV10 potentials and edges of a bulk crystal in our DFT code (3 atoms): 4 s on 16 vCPUs (AMD EPYC).", "HSE06 band edges of a bulk crystal in our DFT code (3 atoms): 7 s on 16 vCPUs (AMD EPYC).", "r²SCAN+rVV10 relaxation of a slab in our DFT code, 3 runs (96 to 204 atoms): 179 to 1,007 s each on 16 vCPUs (AMD EPYC, Intel Xeon).", "r²SCAN+rVV10 single point of a slab in our DFT code (204 atoms): 629 s on 60 vCPUs (AMD EPYC).", "r²SCAN+rVV10 single point of a slab in our DFT code, 2 runs (96 to 108 atoms): 321 to 361 s each on 16 vCPUs (AMD EPYC, Intel Xeon)."]}